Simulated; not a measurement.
{"formula": "CsGaCl3", "space_group": "P-1", "property": "Bader charges", "method": {"name": "r²SCAN+rVV10, with Bader's analysis of the density", "program": "our DFT code", "known_error": "In our tests on over 100 crystals, our DFT code's and VASP's mean charges of an element differed by 0.01 e in the median, and by about 0.3 e at most, in perchlorates, where our DFT code's match a calculation with all the electrons."}, "notes": ["A Bader charge is not an oxidation state: in a salt it's usually smaller, and in an alloy it also counts how the atoms share the space.", "Our own script averages the atoms' charges, and gives any maximum of the density on a bond between two like atoms of a non-metal or metalloid to those atoms.", "The remaining notes are on the crystal's structure and ground state.", "The gap of a halide in r²SCAN+rVV10 is typically 25 to 35% too narrow, by our tests."], "structure": {"cell": {"a": 5.781, "b": 7.229, "c": 8.168, "alpha": 66.99, "beta": 82.31, "gamma": 87.09}, "sites": [["Cs", "2i", 0.2511, 0.1916, 0.1731], ["Ga", "2i", 0.073, 0.3961, 0.6374], ["Cl", "2i", 0.1957, 0.7356, 0.12], ["Cl", "2i", 0.2644, 0.1205, 0.6352], ["Cl", "2i", 0.2922, 0.5689, 0.7337]], "relaxed_in": "r²SCAN+rVV10", "starting_structure": "a guess, made by putting other elements into another crystal's structure, and relaxing or resizing it with learned potentials"}, "values": {"mean_charges_e": {"Cs": 0.88, "Ga": 1.14, "Cl": -0.67}, "mean_basin_volumes_Å3": {"Cs": 37.6, "Ga": 15.5, "Cl": 33.9}}, "ground_state": {"method": "r²SCAN+rVV10", "program": "our DFT code", "energy_above_hull_meV_per_atom": 0, "magnetic_order": "none"}, "run_times": {"this_property": ["Our DFT code, r²SCAN+rVV10 single point with Bader charges (10 atoms, 140 k-points): 12 s on 16 vCPUs (AMD EPYC)."]}}